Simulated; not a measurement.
{"series": "Adsorption of MeOH on GaN(0001)", "what_changes": "how the surface is ended", "about": "These values are gathered from the members' own records, and the series may have further members that aren't given here. A pair of members is compared in the methods that have both. The methods disagree on it if two put it in opposite orders, each by more than any stated margin, and it's otherwise too close to tell if one is within that margin. Signs are counted likewise. A percentage is null where the mean size is within the margin. Agreement between methods doesn't show that they're right.", "quantities": [{"quantity": "adsorption energy, in eV", "methods_and_checks": ["Plane-wave PAW DFT, with one adsorbate in a periodic slab's cell. A learned potential proposed the poses, r²SCAN+rVV10 relaxed the best, and the other functionals took its lowest structure, which they relaxed again on metals and left as it was elsewhere, so another form may be lower in them. Each value is for the lowest structure found in which the adsorbate stays whole, counted from the clean slab and the free adsorbate, and is negative for binding. A member that reacted in every start, or in effect in its lowest structure, is missing. Reactions weren't searched for and no barrier was calculated, so a member with no remark on a lower product may be only metastable too. Members can also differ in their cell, as each one's coverage shows, and unlike surfaces in their slab's thickness and in how fully they're ended."], "members": [{"member": "GaN(0001), with three Cl for every four top Ga atoms", "note": "1.0 per nm²; O bonded to the surface's Ga at 1.96 Å, hydrogen-bonded; the search also met a lower product of a reaction, at -0.79 eV in r²SCAN+rVV10; its class is unchecked against measurements", "r²SCAN+rVV10": -0.64, "rev-vdW-DF2": -0.38, "RPBE-D3": -0.26, "HSE06-D3": -0.61, "ωB97M-V": -0.68}, {"member": "GaN(0001), with three F for every four top Ga atoms", "note": "1.0 per nm²; O bonded to the surface's Ga at 1.92 Å, hydrogen-bonded, with 3 Ga–F bonds of the slab opened; its class is unchecked against measurements", "r²SCAN+rVV10": -1.98, "rev-vdW-DF2": -1.73, "RPBE-D3": -1.69, "HSE06-D3": -2.0, "ωB97M-V": -1.93}, {"member": "GaN(0001), with H on three in four of the top Ga atoms", "note": "1.0 per nm²; O bonded to the surface's Ga at 2.00 Å; its class is unchecked against measurements", "r²SCAN+rVV10": -1.53, "rev-vdW-DF2": -1.3, "RPBE-D3": -1.2, "HSE06-D3": -1.5, "ωB97M-V": -1.56}, {"member": "GaN(0001), with NH₂ on three in four of the top Ga atoms and NH₃ on the rest", "note": "1.0 per nm²; hydrogen-bonded; its class is unchecked against measurements", "r²SCAN+rVV10": -0.44, "rev-vdW-DF2": -0.38, "RPBE-D3": -0.38, "HSE06-D3": -0.41, "ωB97M-V": -0.4}, {"member": "GaN(0001), with OH on three in four of the top Ga atoms and H₂O on the rest", "note": "1.0 per nm²; hydrogen-bonded; counted from a metastable form of the clean slab; its class is unchecked against measurements", "r²SCAN+rVV10": -0.8, "rev-vdW-DF2": -0.77, "RPBE-D3": -0.61, "HSE06-D3": -0.79, "ωB97M-V": -0.7}], "agreement": {"margin": 0.05, "all methods": {"on_each_member's_sign": {"agree": 5, "disagree": 0}, "on_each_pair's_order": {"agree": 8, "disagree": 1, "too_close_to_tell": 1}}, "rev-vdW-DF2 against r²SCAN+rVV10": {"on_each_member's_sign": {"agree": 5, "disagree": 0}, "on_each_pair's_order": {"agree": 9, "disagree": 0, "too_close_to_tell": 1}, "mean_difference": 0.166, "mean_absolute_difference_as_percent_of_the_mean_size": 15.4, "mean_absolute_difference_in_changes_between_members_as_percent_of_their_mean_size": 16.4}, "RPBE-D3 against r²SCAN+rVV10": {"on_each_member's_sign": {"agree": 5, "disagree": 0}, "on_each_pair's_order": {"agree": 9, "disagree": 1}, "mean_difference": 0.25, "mean_absolute_difference_as_percent_of_the_mean_size": 23.2, "mean_absolute_difference_in_changes_between_members_as_percent_of_their_mean_size": 19.6}, "HSE06-D3 against r²SCAN+rVV10": {"on_each_member's_sign": {"agree": 5, "disagree": 0}, "on_each_pair's_order": {"agree": 10, "disagree": 0}, "mean_difference": 0.016, "mean_absolute_difference_as_percent_of_the_mean_size": 2.2, "mean_absolute_difference_in_changes_between_members_as_percent_of_their_mean_size": 3.0}, "ωB97M-V against r²SCAN+rVV10": {"on_each_member's_sign": {"agree": 5, "disagree": 0}, "on_each_pair's_order": {"agree": 9, "disagree": 0, "too_close_to_tell": 1}, "mean_difference": 0.024, "mean_absolute_difference_as_percent_of_the_mean_size": 4.8, "mean_absolute_difference_in_changes_between_members_as_percent_of_their_mean_size": 9.1}}}]}